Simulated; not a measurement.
{"series": "Mo3Si (A15) with any excess held in solution", "what_changes": "the composition", "about": "These values are gathered from the members' own records, and the series may have further members that aren't given here. A pair of members is compared in the methods that have both. The methods disagree on it if two put it in opposite orders, each by more than any stated margin, and it's otherwise too close to tell if one is within that margin. Signs are counted likewise. A percentage is null where the mean size is within the margin. Agreement between methods doesn't show that they're right.", "quantities": [{"quantity": "the activation energy for carrying Mo through the bulk, in the direction where it's least, in eV", "methods_and_checks": ["Plane-wave DFT, on the structures of each member's meta-GGA, which began from a learned potential's search. PBEsol and RPBE are single points. An activation energy is the slope of the net transport's Arrhenius plot at 300 °C, with dilute defects in equilibrium, and includes their formation. In a compound a tracer's can be lower. This method missed its lab check. The main method differed from the measured values of 12 energies of vacancies' formation and migration by 12% on average; 5 elements' activation energies of self-diffusion by 3% on average; 5 elements' diffusion coefficients at high temperatures by a factor of 6.9 on average (all too low); 7 tracers' activation energies in compounds by 27% on average (5 too high); and 4 tracers' diffusion coefficients in compounds by a factor of 110 on average (all too low). Those are in Al, Co, Cu, Mo, MoSi2, Ni2Si, Ni3Al, NiAl, TiAl and W, and we found no firm value for Ru, Rh or Ir. Only the compounds' tracers were outside our limits. Compounds were taken as exactly stoichiometric, though a slight excess of one element can move their energies by more than these misses."], "members": [{"member": "0.2 at.% more Si", "r²SCAN": 2.96, "PBEsol": 3.02, "RPBE": 2.68}, {"member": "stoichiometric", "r²SCAN": 3.44, "PBEsol": 3.48, "RPBE": 3.11}, {"member": "0.2 at.% more Mo", "r²SCAN": 3.92, "PBEsol": 3.93, "RPBE": 3.54}], "agreement": {"margin": 0.05, "all methods": {"on_each_member's_sign": {"agree": 3, "disagree": 0}, "on_each_pair's_order": {"agree": 3, "disagree": 0}}, "PBEsol against r²SCAN": {"on_each_member's_sign": {"agree": 3, "disagree": 0}, "on_each_pair's_order": {"agree": 3, "disagree": 0}, "mean_difference": 0.0367, "mean_absolute_difference_as_percent_of_the_mean_size": 1.1, "mean_absolute_difference_in_changes_between_members_as_percent_of_their_mean_size": 5.2}, "RPBE against r²SCAN": {"on_each_member's_sign": {"agree": 3, "disagree": 0}, "on_each_pair's_order": {"agree": 3, "disagree": 0}, "mean_difference": -0.33, "mean_absolute_difference_as_percent_of_the_mean_size": 9.6, "mean_absolute_difference_in_changes_between_members_as_percent_of_their_mean_size": 10.4}}}, {"quantity": "the activation energy for carrying Si through the bulk, in the direction where it's least, in eV", "methods_and_checks": ["Plane-wave DFT, on the structures of each member's meta-GGA, which began from a learned potential's search. PBEsol and RPBE are single points. An activation energy is the slope of the net transport's Arrhenius plot at 300 °C, with dilute defects in equilibrium, and includes their formation. In a compound a tracer's can be lower. This method missed its lab check. The main method differed from the measured values of 12 energies of vacancies' formation and migration by 12% on average; 5 elements' activation energies of self-diffusion by 3% on average; 5 elements' diffusion coefficients at high temperatures by a factor of 6.9 on average (all too low); 7 tracers' activation energies in compounds by 27% on average (5 too high); and 4 tracers' diffusion coefficients in compounds by a factor of 110 on average (all too low). Those are in Al, Co, Cu, Mo, MoSi2, Ni2Si, Ni3Al, NiAl, TiAl and W, and we found no firm value for Ru, Rh or Ir. Only the compounds' tracers were outside our limits. Compounds were taken as exactly stoichiometric, though a slight excess of one element can move their energies by more than these misses."], "members": [{"member": "0.2 at.% more Si", "r²SCAN": 3.04, "PBEsol": 3.19, "RPBE": 2.74}, {"member": "stoichiometric", "r²SCAN": 5.44, "PBEsol": 5.47, "RPBE": 4.88}, {"member": "0.2 at.% more Mo", "r²SCAN": 5.61, "PBEsol": 5.54, "RPBE": 5.12}], "agreement": {"margin": 0.05, "all methods": {"on_each_member's_sign": {"agree": 3, "disagree": 0}, "on_each_pair's_order": {"agree": 3, "disagree": 0}}, "PBEsol against r²SCAN": {"on_each_member's_sign": {"agree": 3, "disagree": 0}, "on_each_pair's_order": {"agree": 3, "disagree": 0}, "mean_difference": 0.0367, "mean_absolute_difference_as_percent_of_the_mean_size": 1.8, "mean_absolute_difference_in_changes_between_members_as_percent_of_their_mean_size": 8.6}, "RPBE against r²SCAN": {"on_each_member's_sign": {"agree": 3, "disagree": 0}, "on_each_pair's_order": {"agree": 3, "disagree": 0}, "mean_difference": -0.45, "mean_absolute_difference_as_percent_of_the_mean_size": 9.6, "mean_absolute_difference_in_changes_between_members_as_percent_of_their_mean_size": 10.1}}}, {"quantity": "the activation energy for carrying whole formula units through the bulk, in the direction where it's least, in eV", "methods_and_checks": ["Plane-wave DFT, on the structures of each member's meta-GGA, which began from a learned potential's search. PBEsol and RPBE are single points. An activation energy is the slope of the net transport's Arrhenius plot at 300 °C, with dilute defects in equilibrium, and includes their formation. In a compound a tracer's can be lower. This method missed its lab check. The main method differed from the measured values of 12 energies of vacancies' formation and migration by 12% on average; 5 elements' activation energies of self-diffusion by 3% on average; 5 elements' diffusion coefficients at high temperatures by a factor of 6.9 on average (all too low); 7 tracers' activation energies in compounds by 27% on average (5 too high); and 4 tracers' diffusion coefficients in compounds by a factor of 110 on average (all too low). Those are in Al, Co, Cu, Mo, MoSi2, Ni2Si, Ni3Al, NiAl, TiAl and W, and we found no firm value for Ru, Rh or Ir. Only the compounds' tracers were outside our limits. Compounds were taken as exactly stoichiometric, though a slight excess of one element can move their energies by more than these misses."], "members": [{"member": "0.2 at.% more Si", "r²SCAN": 3.03, "PBEsol": 3.19, "RPBE": 2.74}, {"member": "stoichiometric", "r²SCAN": 5.44, "PBEsol": 5.47, "RPBE": 4.88}, {"member": "0.2 at.% more Mo", "r²SCAN": 5.61, "PBEsol": 5.54, "RPBE": 5.12}], "agreement": {"margin": 0.05, "all methods": {"on_each_member's_sign": {"agree": 3, "disagree": 0}, "on_each_pair's_order": {"agree": 3, "disagree": 0}}, "PBEsol against r²SCAN": {"on_each_member's_sign": {"agree": 3, "disagree": 0}, "on_each_pair's_order": {"agree": 3, "disagree": 0}, "mean_difference": 0.04, "mean_absolute_difference_as_percent_of_the_mean_size": 1.8, "mean_absolute_difference_in_changes_between_members_as_percent_of_their_mean_size": 8.9}, "RPBE against r²SCAN": {"on_each_member's_sign": {"agree": 3, "disagree": 0}, "on_each_pair's_order": {"agree": 3, "disagree": 0}, "mean_difference": -0.447, "mean_absolute_difference_as_percent_of_the_mean_size": 9.5, "mean_absolute_difference_in_changes_between_members_as_percent_of_their_mean_size": 10.5}}}]}